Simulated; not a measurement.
{"step": "cyclo[C(CH3)CH2CH2CH2CH2]* → cyclo[C(CH3)CH2CH2CH2CH]* + H*", "face": "Al₃Sc(111)", "method": "r²SCAN+rVV10 single points in two plane-wave PAW programs, our DFT code and VASP 6.6.1 (at 600 eV, mostly on its GW or hard potentials, with real-space projectors and from a rough start in RPBE), on a saddle and the minima on its two sides, as rev-vdW-DF2 made them from a learned potential's path. They share the slab of 64 atoms, the k-mesh and the smearing. Both values are without spin, so that they can be compared. rev-vdW-DF2 found no moment at the saddle, though r²SCAN may have a lower, magnetic state. The minima needn't be the lowest states of the reactants and products, and a star marks what is adsorbed. This tests the programs, and says nothing of the functional's own error.", "bonded": {"before": "C to 1 Al; C to 1 Sc; H to 1 Sc", "top": "C to 1 Sc (×2); H to 1 Al and 1 Sc", "after": "H to 2 Al and 1 Sc"}, "top_above_the_minimum_before_it_eV": {"our DFT code": 0.557, "VASP": 0.557, "difference": "0.000 eV, 0.0% of their mean size"}, "top_above_the_minimum_after_it_eV": {"our DFT code": 0.69, "VASP": 0.686, "difference": "0.004 eV, 0.6% of their mean size"}, "run_times": ["r²SCAN+rVV10 single point on a slab in our DFT code, with a search for lower electronic states, 3 runs (81 atoms): 113 to 116 s each on 16 vCPUs (AMD EPYC)."]}